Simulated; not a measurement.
{"formula": "AgCo5S8", "space_group": "F-43m", "property": "plasma frequency and Fermi velocity", "method": {"name": "r²SCAN", "program": "The DFT code and BoltzTraP2 26.3.1", "known_error": "In our tests on 28 metals, its plasma frequencies missed the measured ones by 13% in the median and were mostly too high, most of all in the magnets Fe and FeSn, at 1.7 and 2.6 times the measured."}, "notes": ["BoltzTraP2 interpolated the bands from 45 irreducible k-points. The sums over the Fermi surface are at 300 K, without spin–orbit coupling. The plasma frequency is Drude's, unscreened. All electrons are taken to have one mean free path λ, which isn't calculated. Correlations that make electrons heavier are left out.", "These are the figures of the magnetic order that is given, and can change much with that order.", "The remaining notes are on the crystal's structure and ground state.", "Without a U, r²SCAN can turn an insulating sulfide or selenide with moments into a metal, as r²SCAN did GaV₄S₈ in our tests, though most such metals had no gap in HSE06 either.", "r²SCAN can give a metal moments that are too large, or that the real one lacks, and can choose the wrong order."], "caution": "The crystal's structure or ground state is in some doubt; see the notes after the results.", "structure": {"cell": {"a": 9.583}, "sites": [["Ag", "4a", 0, 0, 0], ["Co", "4c", 0.25, 0.25, 0.25], ["Co", "16e", 0.6262, 0.6262, 0.6262], ["S", "16e", 0.3865, 0.3865, 0.3865], ["S", "16e", 0.8566, 0.8566, 0.8566]], "relaxed_in": "r²SCAN", "starting_structure": "a guess, made by putting other elements into a known structure and scaling its cell"}, "values": {"plasma_frequency_eV": 1.73, "rms_fermi_velocity_1e5_m_per_s": 2.41, "resistivity_times_mean_free_path_1e-16_ohm_m2": 42.3, "spin_polarisation_of_current_percent": 99}, "ground_state": {"method": "r²SCAN", "program": "dft", "energy_above_hull_meV_per_atom": 20, "magnetic_order": "ferromagnetic"}, "notes_on_the_results": {"notes": ["The mean plasma frequency is 1.73 eV for the majority spin and 0.11 eV for the minority spin, which add in squares. In these sums the two spins have 0.30 and 0.01 states per eV and atom, with root-mean-square velocities of 2.43 and 1.15 × 10⁵ m/s. With one relaxation time, the current's spin polarisation is 99%, in favour of the majority spin.", "The remaining notes are on the crystal's structure and ground state.", "The Co ions lie on a symmetry axis and, by a rough count from the net moment, may have their d level partly filled. Uniform strains that split it led to no clearly lower state, but no run started from a Jahn–Teller distortion that alternates from ion to ion. So r²SCAN could have missed a gap that needs such a distortion, or an order of the orbitals or charges."]}, "run_times": {"this_property": ["r²SCAN single point with band energies, 3 runs (14 atoms, 8×8×8 k-mesh, spin-polarised): from 21 s (bands at 20 k-points) to 74 s (bands at 320 k-points) on 16 vCPUs (AMD EPYC), summing to 2.0 min.", "BoltzTraP2, band interpolation and Boltzmann transport, 2 runs (14 atoms, 9 bands): 3 s (20 irreducible k-points) and 3 s (45 irreducible k-points) on 4 vCPUs (Intel Xeon).", "Together these used 32 vCPU-minutes."]}}